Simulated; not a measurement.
{"material": "Fm-3m Ni(111) on I4/mmm Ba₂ZnN₂(001)", "family": "metals on semiconductors and insulators", "design": {"substrate": "Ba2ZnN2", "film": "Ni", "fit": 1}, "method": "Our DFT code. r²SCAN+rVV10 with PAW at 480 eV and a dipole correction, on two stoichiometric slabs that meet at one interface, in vacuum. A metal's slab is about 12 Å thick, and another's about 18 to 22 Å, or less in the densest crystals. The learned potential PET-MAD, with D3, thins the strained film, relaxes each slab's far face, and searches the placings of a few stored endings. It moves a magnetic metal, and some other magnets, only as a whole, and those thin as a usual metal does. For up to three pairs of endings, DFT then relaxes up to 6 Å on each side of the interface, with the rest of the film rigid, and the same atoms of each slab alone. The values are those of the pair with the highest work of separation less the cost of its two cuts, which is the potential's less what the bare slabs gain in DFT. Band edges are the unstrained bulk crystals' in HSE06, plus spin–orbit shifts from r²SCAN in VASP where an element is as heavy as Cu (in a magnet, only with Se, Br, Te or I). They are lined up by the atoms' potentials in each slab's middle, and followed to the interface along any field there. Where a metal's carriers enter r²SCAN's own bands, they are read just behind the relaxed atoms. The crystals were relaxed once beforehand in VASP's r²SCAN+rVV10, and PET-MAD ranked their faces.", "check_against_measurements": {"summary": "The barriers were compared with published measurements on 249 pairs, whatever face was measured and with a pair's two barriers related by its measured gap, and were 0.45 eV off for electrons and 0.53 for holes (root mean square), with the largest misses on wide gaps. Their differences between two substrates under one metal beat predicting none, though for electrons only narrowly without the gaps of over 5 eV, but those between two metals on one substrate didn't: they were 0.44 eV off against 0.38, though 70% of those measured at 0.2 eV or more had the right sign. The works were compared with those of 62 pairs, mostly from liquid drops on ceramics or glass and then raised by 28% (the median by which the solid metals' calculated surface energies exceed their liquids' measured surface tensions), and were 0.76 J/m² too high on average, most of all on nitrides, SiC and diamond, and their differences were worse than predicting none (1.04 against 0.54 J/m²). The dipole is unchecked. Where two metals' barriers were calculated to differ by 0.65 eV or more, the measured difference was typically a third of that, so a ranking of metals is the calculation's, and may not hold in real contacts. The 25 electron barriers that were calculated at 0.6 eV or less, with 1.5 eV or more for holes, were 0.5 eV too low on average. About a fifth of the library was added after this comparison: most of its magnets, ordered alloys and semimetals, every crystal of over 24 atoms, and those with Pr, Nd or a noble gas. Eleven electron barriers with those metals, seven of them Cr's, were then 0.77 eV off, or 0.43 without Cr on BN, which was 2.2 eV too low. Three more were stopped unfinished.", "properties": {"electron barrier": {"bar": "missed, with an error in a change of substrate of 0.63 eV, against a bar of 0.40 and 1.31 for predicting no change", "least_change_taken_as_resolved": "0.65 eV"}, "hole barrier": {"bar": "missed, with an error in a change of substrate of 0.80 eV, against a bar of 0.40 and 1.71 for predicting no change", "least_change_taken_as_resolved": "0.8 eV"}}, "failed": {"a barrier's change between two metals on one substrate": "an error of 0.44 eV, against a bar of 0.40 and 0.38 for predicting no change", "work of separation": "an error in a change of 1.04 J/m², against a bar of 0.45 and 0.54 for predicting no change"}}, "known_limit": "Against measurements of liquid metals on crystals with a gap, this method's works of separation did worse than predicting no change. They are those of ideal, clean faces, and can be many times the measured ones, above all on diamond, SiC and nitrides. Our DFT code often warns that a k-mesh, which is shifted off Γ, lacks the crystal's symmetry. For 107 bulk crystals with that warning, the HSE06 gaps were within 0.1 eV of VASP's. Its effect on the slabs is untested.", "no_result": "The electrons did not reach self-consistency.", "run_times": ["structure search with the learned potential PET-MAD and D3 (120 atoms): 218 s on 16 vCPUs (AMD EPYC).", "r²SCAN+rVV10 potentials and edges of a bulk crystal in our DFT code (5 atoms): 5 s on 16 vCPUs (AMD EPYC).", "HSE06 band edges of a bulk crystal in our DFT code (5 atoms): 9 s on 16 vCPUs (Intel Xeon).", "r²SCAN+rVV10 relaxation of a slab in our DFT code (60 atoms): 72 s on 16 vCPUs (AMD EPYC).", "r²SCAN+rVV10 relaxation of a slab in our DFT code (60 atoms): 328 s on 16 vCPUs (AMD EPYC).", "r²SCAN+rVV10 single point of a slab in our DFT code (60 atoms): 77 s on 16 vCPUs (AMD EPYC).", "r²SCAN+rVV10 single point of a slab in our DFT code (60 atoms): 367 s on 16 vCPUs (AMD EPYC)."]}